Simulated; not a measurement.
{"material": "P6₂22 TaGe₂(10-10) on I-42d CuAlTe₂(110)", "family": "metals on semiconductors and insulators", "design": {"substrate": "CuAlTe2", "film": "TaGe2", "fit": 1}, "method": "One abrupt interface between two stoichiometric slabs in vacuum, at 0 K, with the film strained to the substrate. Indices are on the axes of each space group's standard setting. Each crystal was relaxed beforehand in r²SCAN+rVV10 in VASP. The learned potential PET-MAD ranked its faces and endings, and with D3 chose the arrangement, and but for magnetic metals and some other magnets set the film's thinning and inner displacements and each slab's far face, which DFT holds as they are. r²SCAN+rVV10 in our DFT code (PAW, 480 eV, dipole correction) relaxed up to 6 Å on each side of the interface, and the same atoms of each slab alone, for up to three pairs of endings. The values are those of the pair with the highest work of separation less the cost of its two cuts, which is the potential's less what the bare slabs gain in DFT. Band edges are those of the unstrained bulk crystals in HSE06, plus any spin–orbit shift from r²SCAN in VASP, lined up by the atoms' potentials in each slab's middle, and followed to the interface along any field there.", "check_against_measurements": {"summary": "The barriers were compared with published measurements on 249 pairs, whatever face was measured and with a pair's two barriers related by its measured gap, and were 0.45 eV off for electrons and 0.53 for holes (root mean square), with the largest misses on wide gaps. Their differences between two substrates under one metal beat predicting none, though for electrons only narrowly without the gaps of over 5 eV, but those between two metals on one substrate didn't: they were 0.44 eV off against 0.38, though 70% of those measured at 0.2 eV or more had the right sign. The works were compared with those of 62 pairs, mostly from liquid drops on ceramics or glass and then raised by 28% (the median by which the solid metals' calculated surface energies exceed their liquids' measured surface tensions), and were 0.76 J/m² too high on average, most of all on nitrides, SiC and diamond, and their differences were worse than predicting none (1.04 against 0.54 J/m²). The dipole is unchecked. Where two metals' barriers were calculated to differ by 0.65 eV or more, the measured difference was typically a third of that, so a ranking of metals is the calculation's, and may not hold in real contacts. The 25 electron barriers that were calculated at 0.6 eV or less, with 1.5 eV or more for holes, were 0.5 eV too low on average. About a fifth of the library was added after this comparison: most of its magnets, ordered alloys and semimetals, every crystal of over 24 atoms, and those with Pr, Nd or a noble gas. Eleven electron barriers with those metals, seven of them Cr's, were then 0.77 eV off, or 0.43 without Cr on BN, which was 2.2 eV too low. Three more were stopped unfinished.", "properties": {"electron barrier": {"bar": "missed, with an error in a change of substrate of 0.63 eV, against a bar of 0.40 and 1.31 for predicting no change", "least_change_taken_as_resolved": "0.65 eV"}, "hole barrier": {"bar": "missed, with an error in a change of substrate of 0.80 eV, against a bar of 0.40 and 1.71 for predicting no change", "least_change_taken_as_resolved": "0.8 eV"}}, "failed": {"a barrier's change between two metals on one substrate": "an error of 0.44 eV, against a bar of 0.40 and 0.38 for predicting no change", "work of separation": "an error in a change of 1.04 J/m², against a bar of 0.45 and 0.54 for predicting no change"}}, "known_limit": "Against measurements of liquid metals on crystals with a gap, this method's works of separation did worse than predicting no change. They are those of ideal, clean faces, and can be many times the measured ones, above all on diamond, SiC and nitrides. Our DFT code often warns that a k-mesh, which is shifted off Γ, lacks the crystal's symmetry. For 107 bulk crystals with that warning, the HSE06 gaps were within 0.1 eV of VASP's. Its effect on the slabs is untested.", "warnings": ["Nothing tests how far the two crystals would react in time, or whether this interface could be grown. Other faces, endings or oxygen contents can give very different values."], "caution": "Some of these results are doubtful; see the notes after them.", "substrate": {"formula": "CuAlTe2", "space_group": "I-42d", "lattice_lengths_A": [6.017, 6.017, 11.96], "face": "(110)", "cells_in_the_ending": 1, "outer_planes_before_relaxing": "CuAlTe₂, CuAlTe₂ at 2.2 Å", "on_the_relaxed_bare_face": "each element's outermost atom lies at a depth of 0.0 Å for Te, 1.0 Å for Cu and 1.1 Å for Al", "hse06_gap_eV": 2.11, "r2scan_rvv10_gap_without_spin_orbit_coupling_eV": 1.69, "spin_orbit_coupling_included": true, "bare_ionisation_energy_eV": 5.32, "bare_electron_affinity_eV": 3.21}, "film": {"formula": "TaGe2", "space_group": "P6_222", "lattice_lengths_A": [4.948, 4.948, 6.731], "face": "(10-10)", "cells_in_the_ending": 1, "outer_planes_before_relaxing": "Ta, Ge₂ at 0.7 Å, Ge at 1.4 Å, Ta₂ at 2.1 Å", "on_the_relaxed_bare_face": "each element's outermost atom lies at a depth of 0.0 Å for Ta and 0.1 Å for Ge", "note": "The lattice lengths are the unstrained crystal's, and the bare levels the strained film's.", "bare_work_function_eV": 4.02}, "fit": "3 cells of TaGe₂(10-10) on 2 of CuAlTe₂(110), with [1-21-3] along [1-10], in 101.8 Å² and 153 atoms; the film is strained by +3.0% and −1.1% in the plane and −0.4% along its normal", "values": {"electron_barrier_eV": 1.38, "hole_barrier_eV": 0.73, "work_of_separation_J_per_m2": 1.34, "shortest_distance_across_A": 2.38, "interface_dipole_eV": -0.57}, "standard_errors": {}, "definitions": {"electron_barrier_eV": "The substrate's conduction edge less the Fermi level.", "hole_barrier_eV": "The Fermi level less the substrate's valence edge.", "work_of_separation_J_per_m2": "The energy to part the interface into two relaxed slabs, with the film still strained.", "shortest_distance_across_A": "The shortest distance between an atom of the substrate and one of the film.", "interface_dipole_eV": "How far joining raises the film's levels against the substrate's, from where a common vacuum level puts them."}, "search": ["the learned potential PET-MAD, with D3's dispersion, relaxed 32 placings of 2 pairs of endings, and has a work of separation of 1.40 J/m² for this one", "CuAlTe₂ ends, before relaxing and in one cell of its face, in CuAlTe₂, CuAlTe₂ at 2.2 Å", "TaGe₂ ends, before relaxing and in one cell of its face, in Ta, Ge₂ at 0.7 Å, Ge at 1.4 Å, Ta₂ at 2.1 Å", "TaGe₂ is chiral, and the search may have laid it in either hand"], "other_endings": ["in the same DFT with TaGe₂ ending in Ge₂, Ge at 0.7 Å, Ta₂ at 1.4 Å, Ge at 2.2 Å, which ranks 0.49 J/m² behind: electron barrier 1.42 eV, hole barrier 0.69 eV, dipole +0.02 eV and work of separation 0.86 J/m², with a bare work function of 4.64 eV for TaGe₂ and Ge–Al nearest across (its joined cell's furthest atom, of Ge, moved 1.46 Å; less sure, for a rearranged joined cell)"], "bonding": "shortest distance across 2.38 Å (Ge–Cu, the film's atom first); contacts within 1.17 times their covalent radii and 0.7 Å of both atoms' shortest: Ge–Cu 2.0 per nm² at 2.38–2.60 Å, Ge–Al 2.0 per nm² at 2.59–2.71 Å, Ge–Te 2.0 per nm² at 2.68–2.73 Å, Ta–Cu 2.0 per nm² at 2.71–3.01 Å, Ta–Al 2.9 per nm² at 2.73–3.07 Å, Ta–Te 3.9 per nm² at 2.77–2.96 Å", "structure": {"cell_A": [[4.933, 6.934, 0.0], [-9.745, 6.934, 0.0], [0.0, 0.0, 44.8]], "symbols": "Te Cu Al Te Te Cu Al Te Te Cu Al Te Te Cu Al Te Te Cu Al Te Te Cu Al Te Te Cu Al Te Te Cu Al Te Te Cu Al Te Te Cu Al Te Te Cu Al Te Te Cu Al Te Te Cu Al Te Te Cu Al Te Te Cu Al Te Te Cu Al Te Te Cu Al Te Te Cu Al Te Ge Ge Ge Ta Ta Ge Ge Ge Ta Ge Ge Ge Ta Ta Ge Ge Ge Ta Ge Ge Ge Ta Ta Ge Ge Ge Ta Ge Ge Ge Ta Ta Ge Ge Ge Ta Ge Ge Ge Ta Ta Ge Ge Ge Ta Ge Ge Ge Ta Ta Ge Ge Ge Ta Ge Ge Ge Ta Ta Ge Ge Ge Ta Ge Ge Ge Ta Ta Ge Ge Ge Ta Ge Ge Ge Ta Ta Ge Ge Ge Ta", "substrate_atoms": 72, "positions_from_the_learned_potential_A": [[2.34, 6.09, 7.22], [-2.81, 7.24, 7.91], [1.87, 3.65, 8.01], [-0.09, 2.57, 6.87], [-1.19, 6.0, 9.39], [-0.84, 3.4, 9.17], [1.24, 7.01, 9.38], [-5.91, 9.62, 9.4], [0.06, 2.6, 11.47], [-7.25, 10.41, 11.45], [-2.42, 6.9, 11.51], [2.44, 6.05, 11.54], [-6.08, 9.5, 13.59], [1.26, 6.93, 13.63], [-1.2, 3.47, 13.63], [-1.17, 6.1, 13.66], [2.5, 6.1, 15.72], [-2.41, 6.93, 15.75], [-7.28, 10.4, 15.75], [-0.01, 2.57, 15.79], [-1.21, 6.04, 17.84], [-1.2, 3.47, 17.88], [1.26, 6.93, 17.88], [-6.04, 9.56, 17.92], [0.04, 2.65, 19.99], [-7.25, 10.33, 20.07], [-2.4, 6.92, 20.02], [2.5, 5.97, 19.98], [-6.08, 9.6, 22.26], [1.19, 6.85, 21.97], [-1.21, 3.43, 22.19], [-1.23, 6.08, 22.24], [2.38, 6.2, 24.14], [-4.73, 13.25, 24.82], [-5.96, 10.84, 24.71], [0.38, 2.53, 24.09], [-5.0, 6.09, 7.22], [-0.4, 0.31, 7.91], [-0.53, 10.58, 8.01], [-2.5, 9.5, 6.87], [-3.59, 12.93, 9.39], [-3.25, 10.33, 9.17], [-6.09, 7.01, 9.38], [-3.5, 2.68, 9.4], [-2.35, 9.53, 11.47], [-4.85, 3.47, 11.45], [-4.82, 13.83, 11.51], [-4.9, 6.05, 11.54], [1.26, 9.5, 13.59], [-6.08, 6.93, 13.63], [-3.61, 10.4, 13.63], [-8.51, 6.1, 13.66], [-4.84, 6.1, 15.72], [-9.75, 6.93, 15.75], [0.06, 10.4, 15.75], [-2.41, 9.5, 15.79], [-3.62, 12.97, 17.84], [-3.61, 10.4, 17.88], [-6.08, 6.93, 17.88], [-3.63, 2.63, 17.92], [-2.32, 9.54, 19.9], [-4.86, 3.51, 19.98], [0.01, 0.02, 20.02], [-4.89, 6.07, 20.05], [1.31, 9.39, 21.95], [-6.19, 7.06, 22.03], [-3.65, 10.44, 21.95], [-8.57, 6.12, 22.24], [-5.0, 5.8, 23.97], [-2.7, 6.85, 24.24], [0.07, 10.09, 24.12], [-2.49, 9.49, 24.11], [-0.29, 2.25, 37.93], [2.63, 6.76, 37.92], [1.17, 4.5, 37.31], [-7.43, 9.16, 36.53], [0.03, 6.77, 36.53], [-1.27, 4.5, 36.0], [2.45, 6.8, 35.16], [-0.1, 2.2, 35.16], [1.18, 4.5, 34.41], [-7.33, 9.12, 33.76], [-0.06, 6.82, 33.77], [-1.27, 4.5, 33.12], [-0.06, 2.18, 32.33], [2.41, 6.81, 32.33], [1.18, 4.5, 31.59], [-0.01, 6.83, 30.88], [-7.38, 9.09, 30.87], [-1.26, 4.5, 30.22], [-0.04, 2.17, 29.53], [2.39, 6.82, 29.54], [1.17, 4.49, 28.87], [-7.4, 9.04, 28.06], [-0.02, 6.88, 28.09], [-1.25, 4.59, 27.1], [2.35, 6.77, 26.78], [-0.09, 2.17, 26.76], [1.28, 4.38, 26.12], [-5.14, 9.18, 37.93], [-7.15, 6.76, 37.92], [-3.68, 11.43, 37.31], [-2.54, 9.16, 36.53], [-4.82, 13.71, 36.53], [-6.13, 11.43, 36.0], [-7.34, 6.8, 35.16], [-4.95, 9.14, 35.16], [-3.67, 11.43, 34.41], [-2.44, 9.12, 33.76], [4.83, 6.82, 33.77], [-6.12, 11.43, 33.12], [-4.91, 9.12, 32.33], [-7.37, 6.81, 32.33], [-3.67, 11.43, 31.59], [-4.85, 13.74, 30.9], [-2.5, 9.12, 30.9], [-6.13, 11.43, 30.23], [-4.9, 9.13, 29.49], [-7.38, 6.76, 29.43], [-3.69, 11.43, 28.88], [-2.46, 9.18, 28.15], [4.8, 6.77, 28.11], [-6.09, 11.31, 27.31], [-7.68, 6.77, 26.43], [-4.85, 8.95, 26.63], [-3.67, 11.21, 26.15], [-0.25, 9.18, 37.93], [-2.26, 6.76, 37.92], [-3.72, 4.5, 37.31], [-2.58, 2.22, 36.53], [-4.86, 6.77, 36.53], [-6.17, 4.5, 36.0], [-2.45, 6.8, 35.16], [-0.06, 9.14, 35.16], [-3.71, 4.5, 34.41], [-2.48, 2.19, 33.76], [-4.95, 6.82, 33.77], [-6.16, 4.5, 33.12], [-0.02, 9.12, 32.33], [-2.48, 6.81, 32.33], [-3.72, 4.5, 31.59], [-4.89, 6.82, 30.9], [-2.53, 2.19, 30.91], [-6.16, 4.51, 30.22], [0.0, 9.16, 29.49], [-2.48, 6.81, 29.5], [-3.69, 4.5, 28.9], [-2.48, 2.22, 28.14], [-4.89, 6.78, 28.14], [-6.18, 4.54, 27.22], [-2.46, 6.97, 26.64], [0.28, 9.19, 26.54], [-3.76, 4.76, 26.18]], "relaxed_positions_A": [[2.34, 6.09, 7.22], [-2.81, 7.24, 7.91], [1.87, 3.65, 8.01], [-0.09, 2.57, 6.87], [-1.19, 6.0, 9.39], [-0.84, 3.4, 9.17], [1.24, 7.01, 9.38], [-5.91, 9.62, 9.4], [0.06, 2.6, 11.47], [-7.25, 10.41, 11.45], [-2.42, 6.9, 11.51], [2.44, 6.05, 11.54], [-6.08, 9.5, 13.59], [1.26, 6.93, 13.63], [-1.2, 3.47, 13.63], [-1.17, 6.1, 13.66], [2.5, 6.1, 15.72], [-2.41, 6.93, 15.75], [-7.28, 10.4, 15.75], [-0.01, 2.57, 15.79], [-1.21, 6.04, 17.84], [-1.2, 3.47, 17.88], [1.26, 6.93, 17.88], [-6.04, 9.56, 17.92], [0.01, 2.67, 20.0], [-7.28, 10.35, 20.04], [-2.38, 6.9, 20.03], [2.47, 5.99, 20.01], [-6.08, 9.63, 22.22], [1.13, 6.88, 21.97], [-1.21, 3.43, 22.25], [-1.26, 6.08, 22.29], [2.35, 6.23, 24.15], [-4.62, 13.18, 24.56], [-5.91, 10.93, 24.66], [0.45, 2.52, 24.12], [-5.0, 6.09, 7.22], [-0.4, 0.31, 7.91], [-0.53, 10.58, 8.01], [-2.5, 9.5, 6.87], [-3.59, 12.93, 9.39], [-3.25, 10.33, 9.17], [-6.09, 7.01, 9.38], [-3.5, 2.68, 9.4], [-2.35, 9.53, 11.47], [-4.85, 3.47, 11.45], [-4.82, 13.83, 11.51], [-4.9, 6.05, 11.54], [1.26, 9.5, 13.59], [-6.08, 6.93, 13.63], [-3.61, 10.4, 13.63], [-8.51, 6.1, 13.66], [-4.84, 6.1, 15.72], [-9.75, 6.93, 15.75], [0.06, 10.4, 15.75], [-2.41, 9.5, 15.79], [-3.62, 12.97, 17.84], [-3.61, 10.4, 17.88], [-6.08, 6.93, 17.88], [-3.63, 2.63, 17.92], [-2.3, 9.53, 19.89], [-4.85, 3.5, 20.0], [-0.01, 0.05, 19.99], [-4.87, 6.05, 20.04], [1.28, 9.41, 22.03], [-6.11, 7.09, 22.01], [-3.63, 10.44, 21.93], [-8.5, 6.14, 22.13], [-5.1, 5.85, 24.09], [-2.74, 6.83, 24.32], [-0.02, 10.14, 24.18], [-2.57, 9.5, 24.14], [-0.28, 2.24, 38.01], [2.64, 6.75, 38.0], [1.18, 4.49, 37.39], [-7.42, 9.15, 36.61], [0.04, 6.77, 36.61], [-1.26, 4.49, 36.09], [2.46, 6.79, 35.24], [-0.09, 2.2, 35.24], [1.19, 4.49, 34.5], [-7.32, 9.11, 33.84], [-0.05, 6.81, 33.85], [-1.26, 4.49, 33.2], [-0.05, 2.17, 32.41], [2.42, 6.8, 32.41], [1.19, 4.49, 31.67], [-0.0, 6.82, 30.96], [-7.37, 9.08, 30.94], [-1.25, 4.49, 30.3], [-0.01, 2.18, 29.58], [2.37, 6.79, 29.59], [1.17, 4.48, 28.92], [-7.36, 9.04, 28.09], [-0.05, 6.85, 28.15], [-1.28, 4.57, 27.2], [2.25, 6.85, 26.76], [-0.01, 2.14, 26.79], [1.2, 4.45, 26.18], [-5.13, 9.17, 38.01], [-7.14, 6.75, 38.0], [-3.67, 11.42, 37.39], [-2.53, 9.15, 36.61], [-4.81, 13.7, 36.61], [-6.12, 11.42, 36.09], [-7.33, 6.79, 35.24], [-4.94, 9.13, 35.24], [-3.66, 11.42, 34.5], [-2.43, 9.11, 33.84], [4.84, 6.81, 33.85], [-6.11, 11.42, 33.2], [-4.9, 9.11, 32.41], [-7.36, 6.8, 32.41], [-3.66, 11.42, 31.67], [-4.85, 13.74, 30.97], [-2.47, 9.09, 30.97], [-6.13, 11.42, 30.31], [-4.88, 9.14, 29.55], [-7.38, 6.77, 29.47], [-3.68, 11.45, 28.94], [-2.45, 9.15, 28.22], [4.79, 6.76, 28.23], [-6.13, 11.38, 27.32], [-7.82, 6.83, 26.41], [-4.86, 9.0, 26.75], [-3.7, 11.25, 26.24], [-0.24, 9.17, 38.01], [-2.25, 6.75, 38.0], [-3.71, 4.49, 37.39], [-2.57, 2.21, 36.61], [-4.85, 6.77, 36.61], [-6.16, 4.49, 36.09], [-2.44, 6.79, 35.24], [-0.05, 9.13, 35.24], [-3.7, 4.49, 34.5], [-2.47, 2.18, 33.84], [-4.94, 6.81, 33.85], [-6.15, 4.49, 33.2], [-0.01, 9.11, 32.41], [-2.47, 6.8, 32.41], [-3.7, 4.49, 31.67], [-4.89, 6.82, 30.96], [-2.52, 2.16, 30.96], [-6.15, 4.5, 30.28], [0.01, 9.14, 29.53], [-2.5, 6.77, 29.56], [-3.68, 4.46, 28.97], [-2.45, 2.2, 28.18], [-4.85, 6.72, 28.2], [-6.19, 4.5, 27.31], [-2.47, 7.0, 26.68], [0.31, 9.19, 26.57], [-3.77, 4.8, 26.28]], "largest_force_eV_per_A": 0.072}, "notes_on_the_results": {"warnings": ["The joined cell has rearranged, moving an atom of Al in CuAlTe₂ by 1.5 Å, and another search could end elsewhere."]}, "run_times": ["structure search with the learned potential PET-MAD and D3 (153 atoms): 299 s on 16 vCPUs (AMD EPYC).", "r²SCAN+rVV10 potentials and edges of a bulk crystal in our DFT code (8 atoms): 8 s on 16 vCPUs (AMD EPYC).", "HSE06 band edges of a bulk crystal in our DFT code (8 atoms): 17 s on 16 vCPUs (AMD EPYC).", "r²SCAN+rVV10 relaxation of a slab in our DFT code, 5 runs (72 to 153 atoms): 127 to 1,170 s each on 16 vCPUs (Intel Xeon).", "r²SCAN+rVV10 single point of a slab in our DFT code, 2 runs (153 atoms): 298 to 377 s each on 60 vCPUs (AMD EPYC, Intel Xeon).", "r²SCAN+rVV10 single point of a slab in our DFT code, 3 runs (72 to 81 atoms): 123 to 273 s each on 16 vCPUs (Intel Xeon)."]}